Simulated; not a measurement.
{"formula": "Ti3Rh4In", "space_group": "R-3m", "property": "plasma frequency and Fermi velocity", "method": {"name": "r²SCAN", "program": "The DFT code and BoltzTraP2 26.3.1", "known_error": "In our tests on 28 metals, its plasma frequencies missed the measured ones by 13% in the median and were mostly too high, most of all in the magnets Fe and FeSn, at 1.7 and 2.6 times the measured."}, "notes": ["BoltzTraP2 interpolated the bands from 1248 irreducible k-points. The sums over the Fermi surface are at 300 K, without spin–orbit coupling. The plasma frequency is Drude's, unscreened. All electrons are taken to have one mean free path λ, which isn't calculated. Correlations that make electrons heavier are left out."], "structure": {"cell": {"a": 4.369, "c": 22.342}, "sites": [["Ti", "3a", 0, 0, 0], ["Ti", "6c", 0, 0, 0.2481], ["Rh", "6c", 0, 0, 0.1095], ["Rh", "6c", 0, 0, 0.3685], ["In", "3b", 0, 0, 0.5]], "relaxed_in": "r²SCAN", "starting_structure": "a guess, made by putting other elements into another crystal's structure, and relaxing or resizing it with learned potentials"}, "values": {"plasma_frequency_eV": 3.22, "rms_fermi_velocity_1e5_m_per_s": 3.01, "resistivity_times_mean_free_path_1e-16_ohm_m2": 15.6, "lowest_plasma_frequency_eV": 2.98, "highest_plasma_frequency_eV": 3.65, "resistivity_times_mean_free_path_along_best_axis_1e-16_ohm_m2": 11.6, "resistivity_times_mean_free_path_along_worst_axis_1e-16_ohm_m2": 18.9}, "ground_state": {"method": "r²SCAN", "program": "dft", "energy_above_hull_meV_per_atom": 3, "magnetic_order": "none"}, "notes_on_the_results": {"notes": ["The plasma frequency is 2.98 eV in the ab plane and 3.65 along c, with a root mean square of 3.22. On their own k-mesh, these sums have 0.67 states per eV and atom at the Fermi level.", "The resistivity times λ is 18.9 × 10⁻¹⁶ Ω m² in the ab plane and 11.6 along c, with a harmonic mean of 15.6."]}, "run_times": {"this_property": ["r²SCAN single point with band energies, 2 runs (8 atoms, 392 k-points): 16 s (bands at 88 k-points) and 20 s (bands at 169 k-points) on 4 vCPUs (AMD EPYC).", "r²SCAN single point with band energies, 5 runs (8 atoms, 392 k-points): from 10 s (bands at 320 k-points) to 17 s (bands at 1,248 k-points) on 16 vCPUs (AMD EPYC), summing to 62 s.", "BoltzTraP2, band interpolation and Boltzmann transport, 4 runs (8 atoms, 4 bands): from 4 s (88 irreducible k-points) to 13 s (1,248 irreducible k-points) on 4 vCPUs (AMD EPYC), summing to 25 s.", "Together these used 21 vCPU-minutes."]}}